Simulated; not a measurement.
{"formula": "TaS4", "space_group": "C2/c", "property": "Seebeck coefficient against doping and temperature", "of": {"carriers": "electrons"}, "method": {"name": "Boltzmann equation at a constant relaxation time, on HSE06's bands with spin–orbit coupling, as our own script fitted them to its levels and r²SCAN's", "program": "The DFT code and BoltzTraP2 26.3.1", "known_error": "In our tests on 16 doped crystals with gaps under 1 eV in r²SCAN, it missed 66 measured coefficients by 20 μV/K in the median, and nine in ten by under 70."}, "notes": ["BoltzTraP2 interpolated the bands from 456 k-points that symmetry leaves distinct, and misses further points near the edges by about 1 meV.", "Each mass is that of one parabolic band with as many electrons and the same conductivity or Seebeck coefficient.", "While one sign of carrier conducts, the coefficient depends on how the relaxation time changes with energy, and not on its length. The second set of values has scattering in proportion to the density of states, which in doped crystals missed measurements by more, nearly always falling short, and sometimes had the wrong sign.", "Doping only moves the Fermi level in the static crystal's bands, which is crude at 10²¹ per cm³. Phonon drag and polarons are left out, and whether the crystal can be so doped or so heated isn't calculated."], "caution": "Some of these results are doubtful; see the notes after them.", "structure": {"cell": {"a": 13.275, "b": 10.452, "c": 7.011, "beta": 113.38}, "sites": [["Ta", "8f", 0.1327, 0.2486, 0.3824], ["S", "8f", 0.0094, 0.3474, 0.0191], ["S", "8f", 0.0291, 0.1504, 0.037], ["S", "8f", 0.228, 0.1907, 0.7578], ["S", "8f", 0.2476, 0.0594, 0.5538]], "relaxed_in": "r²SCAN+rVV10", "starting_structure": "a guess, made by putting other elements into another crystal's structure, and relaxing or resizing it with learned potentials"}, "values": {"net_doping_per_cm3": [1e+18, 1e+19, 1e+20, 1e+21], "seebeck_coefficient_microvolt_per_K": {"300 K": [-511, -315, -140, -56], "600 K": [-620, -422, -235, -98], "900 K": [-671, -489, -296, -129]}, "seebeck_coefficient_with_scattering_by_density_of_states_microvolt_per_K": {"300 K": [-448, -253, -82, -14], "600 K": [-541, -343, -156, -33], "900 K": [-593, -405, -212, -57]}, "seebeck_coefficient_by_axis_microvolt_per_K": {"best conducting": {"300 K": [-513, -318, -142, -59], "600 K": [-623, -426, -238, -99], "900 K": [-688, -490, -297, -128]}, "second": {"300 K": [-496, -301, -129, -14], "600 K": [-595, -398, -209, -73], "900 K": [-525, -468, -277, -135]}, "third": {"300 K": [-503, -307, -132, -54], "600 K": [-616, -419, -233, -107], "900 K": [-678, -498, -307, -152]}}, "conductivity_over_relaxation_time_1e18_per_ohm_m_s": {"300 K": [0.045, 0.45, 4.2, 28], "600 K": [0.037, 0.37, 3.5, 26], "900 K": [0.031, 0.3, 2.9, 23]}, "conductivity_over_relaxation_time_by_axis_1e18_per_ohm_m_s": {"best conducting": {"300 K": [0.11, 1.1, 11, 73], "600 K": [0.095, 0.94, 9.0, 69], "900 K": [0.079, 0.78, 7.6, 61]}, "second": {"300 K": [0.017, 0.16, 1.4, 6.2], "600 K": [0.012, 0.12, 1.1, 5.7], "900 K": [0.0093, 0.085, 0.8, 5.4]}, "third": {"300 K": [0.0065, 0.064, 0.57, 3.5], "600 K": [0.005, 0.05, 0.46, 3.4], "900 K": [0.0042, 0.041, 0.4, 3.3]}}, "undoped_seebeck_coefficient_microvolt_per_K": {"900 K": 85}, "undoped_seebeck_coefficient_with_scattering_by_density_of_states_microvolt_per_K": {"900 K": -81}, "undoped_seebeck_coefficient_by_axis_microvolt_per_K": {"best conducting": {"900 K": 785}, "second": {"900 K": -863}, "third": {"900 K": 110}}, "undoped_conductivity_over_relaxation_time_1e18_per_ohm_m_s": {"900 K": 0.0057}, "undoped_conductivity_over_relaxation_time_by_axis_1e18_per_ohm_m_s": {"best conducting": {"900 K": 0.0093}, "second": {"900 K": 0.0069}, "third": {"900 K": 0.00083}}, "undoped_carriers_of_each_sign_per_cm3": {"900 K": 8.6e+16}, "fermi_level_above_the_conduction_band_bottom_eV": {"300 K": [-0.09, -0.03, 0.05, 0.22], "600 K": [-0.24, -0.12, 0.01, 0.2], "900 K": [-0.43, -0.25, -0.06, 0.17]}, "conductivity_mass_in_electron_masses": {"300 K": [0.62, 0.62, 0.67, 1.0], "600 K": [0.76, 0.76, 0.8, 1.1], "900 K": [0.93, 0.93, 0.97, 1.2]}, "seebeck_mass_in_electron_masses": {"300 K": [1.1, 1.1, 1.2, 1.9], "600 K": [1.3, 1.3, 1.4, 1.7], "900 K": [1.5, 1.5, 1.5, 1.7]}, "highest_power_factor_over_relaxation_time_1e10_W_per_m_K2_s": {"300 K": 8.5, "600 K": 26, "900 K": 40}, "doping_at_that_power_factor_per_cm3": {"300 K": 1e+21, "600 K": 6e+20, "900 K": 7e+20}, "seebeck_coefficient_at_that_power_factor_microvolt_per_K": {"300 K": -56, "600 K": -120, "900 K": -156}, "with_a_coefficient_of_at_least_100_microvolt_per_K": {"highest_power_factor_over_relaxation_time_1e10_W_per_m_K2_s": {"300 K": 8.3}, "doping_at_that_power_factor_per_cm3": {"300 K": 1e+20}, "seebeck_coefficient_at_that_power_factor_microvolt_per_K": {"300 K": -131}}, "gap_of_these_bands_eV": 1.29}, "ground_state": {"method": "r²SCAN+rVV10", "program": "dft", "energy_above_hull_meV_per_atom": 67, "magnetic_order": "none"}, "notes_on_the_results": {"notes": ["The bands are r²SCAN's, corrected by a fit to HSE06's own levels at 60 k-points. Near the edges the fit misses a point that is left out of it by about 20 meV, on average.", "The bands have a gap of 1.29 eV, against a gap of 0.67 eV in r²SCAN with spin–orbit coupling.", "Within 0.3 eV of their bottom, the conduction bands have minima at the zone-boundary point k = (1, 0, 0) (one valley). Here k is in the reciprocal axes of the conventional cell. Near the conduction band's bottom the fit misses one of HSE06's own levels by 73 meV, so a valley there may be only the fit's, and the electrons' masses and coefficients may be well off. Valleys with a barrier of under 15 meV between them count as one.", "The undoped crystal's own electrons and holes change the coefficient by 10 μV/K or more up to 10¹⁸ per cm³ at 900 K, and the second set's often at heavier doping and lower temperature too. Those values hang on the gap, and on giving electrons and holes the same relaxation time.", "The undoped values hang on the gap, and the coefficient above all on the assumption that electrons and holes have the same relaxation time. At 900 K the two sets disagree even in its sign, so the bands alone don't settle it. At 900 K they hold only for a perfect crystal, since a real one's defects can outnumber so few carriers. At 300 and 600 K the gap is too wide for the sums to give them.", "The values without an axis are for grains of all orientations side by side. In so low a symmetry the axes are the conductivity's principal ones, which are found anew at each doping and temperature. It can conduct under 5% as well along the third as it does at best, so the coefficient there is of little use, and a few carriers of the other sign can set it.", "The highest power factor is sought among the dopings of 10¹⁷ to 10²¹ per cm³ that give the coefficient the carriers' own sign, and leave the Fermi level within 0.5 eV of the gap. At 300 K it is still rising at one of those limits. At 300 K its coefficient is under 100 μV/K in size, so the carriers' own conduction of heat would leave a poor thermoelectric.", "The remaining notes are on the crystal's structure and ground state.", "Learned potentials relaxed some other structures of this formula and put them higher, and DFT didn't calculate them, so one may still be lower.", "At its size, the gap in r²SCAN+rVV10 is typically 20 to 40% too narrow, by our tests, and can be under half the real one."]}, "run_times": {"this_property": ["r²SCAN single point (20 atoms, 24 k-points): 20 s on 4 vCPUs (Intel Xeon).", "r²SCAN single point (20 atoms, 96 k-points): 9 s on 16 vCPUs (AMD EPYC).", "r²SCAN single point with band energies, 3 runs (20 atoms, 60 k-points): from 7 s (bands at 15 k-points) to 16 s (bands at 90 k-points) on 16 vCPUs (AMD EPYC), summing to 33 s.", "r²SCAN+SOC single point with band energies, 9 runs (20 atoms, 45 k-points): from 17 s (bands at 6 k-points) to 80 s (bands at 87 k-points) on 16 vCPUs (AMD EPYC), summing to 8.1 min.", "Gaussian-process model of a hybrid's correction to the bands, 5 runs: 2 to 4 s each on 4 vCPUs (Intel Xeon), summing to 15 s.", "HSE06+SOC single point with band energies, 5 runs (20 atoms, 12 k-points, light settings): from 74 s (bands at 9 k-points) to 98 s (bands at 12 k-points) on 32 vCPUs (AMD EPYC), summing to 7.5 min.", "BoltzTraP2, band interpolation and Boltzmann transport (20 atoms, 9 bands, 456 irreducible k-points): 4 s on 4 vCPUs (Intel Xeon).", "BoltzTraP2, band interpolation and search for valleys (20 atoms, 9 bands, 456 irreducible k-points): 2 s on 4 vCPUs (Intel Xeon).", "Together these used 6.4 vCPU-hours."]}}